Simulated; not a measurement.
{"series": "Wet etching by NH₂O⁻, with 3 further water molecules: M–H with three M′H₃ groups", "what_changes": "the elements M and M′", "about": "These values are gathered from the members' own records, and the series may have further members that aren't given here. A pair of members is compared in the methods that have both. The methods disagree on it if two put it in opposite orders, each by more than any stated margin, and it's otherwise too close to tell if one is within that margin. Signs are counted likewise. A percentage is null where the mean size is within the margin. Agreement between methods doesn't show that they're right.", "quantities": [{"quantity": "the free-energy barrier at 25 °C, in kJ/mol, as the largest rise from the separate reactants, their complex or an intermediate", "methods_and_checks": ["Each cluster is a free molecule, whose name gives the bond that breaks after a dash, or as atoms 1 and 2 of its SMILES, and one step's rate isn't a film's etch rate. The functionals' values are def2-TZVPD single points by PySCF 2.15.1, in SMD water unless another continuum is named, on B3LYP-D4's structures, which a learned potential proposed, and with B3LYP-D4's vibrations. Any CCSD(T) is Psi4 1.11's DLPNO, with MP2's correction to the basis limit and ωB97M-V's solvation. The separate reactants are the cluster alone, and the etchant with its waters, each at 1 mol/L but for water, which is pure. Every method's barrier is along the path whose top is the lowest found by ωB97M-V, though it may start from a minimum beside that path, and every method's highest free energy is on that same path, which needn't be the lowest by the other methods. These calculations missed their check against measurements. ωB97M-V's barriers are 13 kJ/mol (17%) off on average for molecules in water, and order 49 of 53 clearly different pairs rightly, but its differences are about as far off as the measured ones are large. Against films' etch rates it's 27 kJ/mol (30%) off for Si, Ge and their compounds, and 44 (54%) too low for metals' oxides. It orders only 24 of 35 clear pairs of films rightly, and wrongly makes nitride faster than silica in dilute HF, and Ge slower than Si in H₂O₂."], "members": [{"member": "Si(SiH₃)₃–H", "note": "Associative.", "ωB97M-V": 84.2, "PBE0-D3(BJ)": 85.6, "r²SCAN-D4": 76.5, "LC-ωPBE-D3(BJ)": 89.6, "CCSD(T)": 99.5, "ωB97M-V in C-PCM": 85.9}, {"member": "Si(GeH₃)₃–H", "note": "Associative. Its record lists a doubt.", "ωB97M-V": 83.8, "PBE0-D3(BJ)": 80.7, "r²SCAN-D4": 73.8, "LC-ωPBE-D3(BJ)": 85.6}, {"member": "Ge(SiH₃)₃–H", "note": "Associative.", "ωB97M-V": 134.0, "PBE0-D3(BJ)": 132.5, "r²SCAN-D4": 122.1, "LC-ωPBE-D3(BJ)": 139.8, "ωB97M-V in C-PCM": 135.7}, {"member": "Ge(GeH₃)₃–H", "note": "Direct. Its record lists a doubt.", "ωB97M-V": 130.9, "PBE0-D3(BJ)": 127.8, "r²SCAN-D4": 118.3, "LC-ωPBE-D3(BJ)": 134.6, "ωB97M-V in C-PCM": 134.5}]}, {"quantity": "the path's highest free energy above the separate reactants at 25 °C, in kJ/mol", "methods_and_checks": ["Each cluster is a free molecule, whose name gives the bond that breaks after a dash, or as atoms 1 and 2 of its SMILES, and one step's rate isn't a film's etch rate. The functionals' values are def2-TZVPD single points by PySCF 2.15.1, in SMD water unless another continuum is named, on B3LYP-D4's structures, which a learned potential proposed, and with B3LYP-D4's vibrations. Any CCSD(T) is Psi4 1.11's DLPNO, with MP2's correction to the basis limit and ωB97M-V's solvation. The separate reactants are the cluster alone, and the etchant with its waters, each at 1 mol/L but for water, which is pure. Every method's barrier is along the path whose top is the lowest found by ωB97M-V, though it may start from a minimum beside that path, and every method's highest free energy is on that same path, which needn't be the lowest by the other methods. These calculations missed their check against measurements. ωB97M-V's barriers are 13 kJ/mol (17%) off on average for molecules in water, and order 49 of 53 clearly different pairs rightly, but its differences are about as far off as the measured ones are large. Against films' etch rates it's 27 kJ/mol (30%) off for Si, Ge and their compounds, and 44 (54%) too low for metals' oxides. It orders only 24 of 35 clear pairs of films rightly, and wrongly makes nitride faster than silica in dilute HF, and Ge slower than Si in H₂O₂."], "members": [{"member": "Si(SiH₃)₃–H", "ωB97M-V": 84.2, "PBE0-D3(BJ)": 85.6, "r²SCAN-D4": 76.5, "LC-ωPBE-D3(BJ)": 89.6, "CCSD(T)": 99.5, "ωB97M-V in C-PCM": 85.9}, {"member": "Si(GeH₃)₃–H", "ωB97M-V": 83.8, "PBE0-D3(BJ)": 80.7, "r²SCAN-D4": 73.8, "LC-ωPBE-D3(BJ)": 85.6}, {"member": "Ge(SiH₃)₃–H", "ωB97M-V": 134.0, "PBE0-D3(BJ)": 132.5, "r²SCAN-D4": 122.1, "LC-ωPBE-D3(BJ)": 139.8, "ωB97M-V in C-PCM": 135.7}, {"member": "Ge(GeH₃)₃–H", "ωB97M-V": 130.9, "PBE0-D3(BJ)": 127.8, "r²SCAN-D4": 118.3, "LC-ωPBE-D3(BJ)": 134.6, "ωB97M-V in C-PCM": 134.5}]}]}